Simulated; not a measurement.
{"material": "P6₃/mmc Al₅C₃N(0001) on R-3m Ba₂NF(10-14)", "family": "junctions of semiconductors and insulators", "design": {"substrate": "Ba2NF", "film": "Al5C3N", "fit": 1}, "method": "One abrupt interface between two stoichiometric slabs in vacuum, at 0 K, with the film strained to the substrate. Indices are on the axes of each space group's standard setting. Each crystal was relaxed beforehand in r²SCAN+rVV10 in VASP. The learned potential PET-MAD ranked its faces and endings, and with D3 chose the arrangement, and but for magnetic metals and some other magnets set the film's thinning and inner displacements and each slab's far face, which DFT holds as they are. r²SCAN+rVV10 in our DFT code (PAW, 480 eV, dipole correction) relaxed up to 6 Å on each side of the interface, and the same atoms of each slab alone, for up to three pairs of endings. The values are those of the pair with the highest work of separation less the cost of its two cuts, which is the potential's less what the bare slabs gain in DFT. Band edges are those of the unstrained bulk crystals in HSE06, plus any spin–orbit shift from r²SCAN in VASP, lined up by the atoms' potentials in each slab's middle, and followed to the interface along any field there.", "check_against_measurements": {"summary": "The valence offsets were compared with published measurements on 103 pairs, whatever face was measured, and the conduction offsets on 40, many of them derived from measured gaps. They were 0.91 and 0.93 eV off (root mean square). Half of the valence offsets were within 0.38 eV, but 19 missed by over 1 eV, and the worst by 3.9 eV. Sorted afterwards, those with a face that is said to be made neutral by a partly filled plane, or with a warning of a field, did no better than predicting no change, and those with a gap of over 6 eV were about 1.2 eV off. The work and the dipole are unchecked. About a fifth of the library was added after this comparison: most of its magnets, ordered alloys and semimetals, every crystal of over 24 atoms, and those with Pr, Nd or a noble gas.", "properties": {"valence offset": {"bar": "missed, with a mean error in a change of 0.92 eV, against a bar of 0.35 and 1.76 for predicting no change", "least_change_taken_as_resolved": "0.95 eV"}, "conduction offset": {"bar": "missed, with a mean error in a change of 0.70 eV, against a bar of 0.35 and 1.42 for predicting no change", "least_change_taken_as_resolved": "0.95 eV"}}}, "known_limit": "Our DFT code often warns that a k-mesh, which is shifted off Γ, lacks the crystal's symmetry. For 107 bulk crystals with that warning, the HSE06 gaps were within 0.1 eV of VASP's. Its effect on the slabs is untested.", "warnings": ["Nothing tests how far the two crystals would react in time, or whether this interface could be grown. Other faces, endings or oxygen contents can give very different values."], "substrate": {"formula": "Ba2NF", "space_group": "R-3m", "lattice_lengths_A": [3.977, 3.977, 19.709], "face": "(10-14)", "cells_in_the_ending": 1, "outer_planes_before_relaxing": "Ba₂NF, Ba₂NF at 2.9 Å", "on_the_relaxed_bare_face": "each element's outermost atom lies at a depth of 0.0 Å for Ba, 0.2 Å for F and 0.4 Å for N", "hse06_gap_eV": 1.84, "r2scan_rvv10_gap_without_spin_orbit_coupling_eV": 1.1, "spin_orbit_coupling_included": true, "bare_ionisation_energy_eV": 2.83, "bare_electron_affinity_eV": 0.99}, "film": {"formula": "Al5C3N", "space_group": "P6_3/mmc", "lattice_lengths_A": [3.322, 3.322, 20.757], "face": "(0001)", "cells_in_the_ending": 1, "outer_planes_before_relaxing": "AlN, AlC at 2.1 Å", "on_the_relaxed_bare_face": "each element's outermost atom lies at a depth of 0.0 Å for N, 0.1 Å for Al and 2.3 Å for C", "note": "The lattice lengths are the unstrained crystal's, and the bare levels the strained film's.", "hse06_gap_eV": 2.3, "r2scan_rvv10_gap_without_spin_orbit_coupling_eV": 1.8, "spin_orbit_coupling_included": false, "bare_ionisation_energy_eV": 5.25, "bare_electron_affinity_eV": 2.95}, "fit": "10 cells of Al₅C₃N(0001) on 3 of Ba₂NF(10-14), with [5-4-10] along [3-2-1-1], in 95.6 Å² and 276 atoms; the film is strained by +2.0% and −1.9% in the plane and +0.1% along its normal", "values": {"valence_offset_eV": -0.42, "conduction_offset_eV": 0.04, "work_of_separation_J_per_m2": 1.01, "shortest_distance_across_A": 1.88, "interface_dipole_eV": 2.0, "alignment": "between types I and II, as the two conduction edges are nearly level"}, "standard_errors": {}, "definitions": {"valence_offset_eV": "The film's valence edge less the substrate's.", "conduction_offset_eV": "The film's conduction edge less the substrate's.", "work_of_separation_J_per_m2": "The energy to part the interface into two relaxed slabs, with the film still strained.", "shortest_distance_across_A": "The shortest distance between an atom of the substrate and one of the film.", "interface_dipole_eV": "How far joining raises the film's levels against the substrate's, from where a common vacuum level puts them."}, "search": ["the learned potential PET-MAD, with D3's dispersion, relaxed 32 placings of 2 pairs of endings, and has a work of separation of 1.04 J/m² for this one", "Ba₂NF ends, before relaxing and in one cell of its face, in Ba₂NF, Ba₂NF at 2.9 Å", "Al₅C₃N ends, before relaxing and in one cell of its face, in AlN, AlC at 2.1 Å"], "other_endings": ["in the same DFT with Al₅C₃N ending in AlC, Al at 2.2 Å, which ranks 0.07 J/m² behind: valence offset −0.40 eV, conduction offset +0.06 eV, dipole +1.62 eV and work of separation 0.93 J/m², with a bare ionisation energy of 4.85 eV for Al₅C₃N and Al–N nearest across (its joined cell's furthest atom, of F, moved 0.64 Å)"], "bonding": "shortest distance across 1.88 Å (Al–N, the film's atom first); contacts within 1.17 times their covalent radii and 0.7 Å of both atoms' shortest: Al–N 2.1 per nm² at 1.88 Å, N–Ba 6.3 per nm² at 2.95–3.32 Å, Al–Ba 6.3 per nm² at 3.10–3.39 Å", "structure": {"cell_A": [[3.977, 8.015, 0.0], [-7.954, 8.015, 0.0], [0.0, 0.0, 56.0]], "symbols": "Ba N F Ba Ba N F Ba Ba N F Ba Ba N F Ba Ba N F Ba Ba N F Ba Ba N F Ba Ba N F Ba Ba N F Ba Ba N F Ba Ba N F Ba Ba N F Ba Ba N F Ba Ba N F Ba Ba N F Ba Ba N F Ba Ba N F Ba Ba N F Ba Ba N F Ba Ba N F Ba Ba N F Ba Ba N F Ba Ba N F Ba Ba N F Ba Al C Al C Al C Al Al N Al C Al C Al C Al Al N Al C Al C Al C Al Al N Al C Al C Al C Al Al N Al C Al C Al C Al Al N Al C Al C Al C Al Al N Al C Al C Al C Al Al N Al C Al C Al C Al Al N Al C Al C Al C Al Al N Al C Al C Al C Al Al N Al C Al C Al C Al Al N Al C Al C Al C Al Al N Al C Al C Al C Al Al N Al C Al C Al C Al Al N Al C Al C Al C Al Al N Al C Al C Al C Al Al N Al C Al C Al C Al Al N Al C Al C Al C Al Al N Al C Al C Al C Al Al N Al C Al C Al C Al Al N", "substrate_atoms": 96, "positions_from_the_learned_potential_A": [[-3.97, 8.53, 7.17], [-1.98, 10.22, 7.52], [-5.95, 6.34, 7.36], [-3.98, 4.15, 7.4], [-1.99, 10.38, 10.06], [-3.98, 4.27, 10.08], [0.01, 8.25, 9.96], [-5.97, 6.12, 10.18], [-3.98, 12.29, 12.88], [-5.97, 6.17, 12.96], [-1.99, 10.17, 12.96], [-0.0, 8.05, 13.04], [-5.97, 6.25, 15.71], [-0.0, 8.14, 15.79], [-3.98, 4.13, 15.79], [-1.99, 10.03, 15.87], [-3.98, 8.22, 18.53], [-1.99, 10.11, 18.61], [-5.97, 6.1, 18.61], [-0.0, 12.0, 18.69], [-1.99, 10.2, 21.35], [-3.98, 4.07, 21.43], [0.0, 8.08, 21.43], [-1.99, 13.97, 21.51], [-3.97, 12.17, 24.16], [-5.89, 6.0, 24.3], [-1.99, 10.01, 24.43], [-3.98, 7.85, 24.5], [-2.18, 14.16, 27.13], [-3.83, 8.11, 27.37], [-3.95, 11.87, 26.85], [-1.9, 9.92, 27.2], [0.0, 0.51, 7.17], [-5.96, 10.22, 7.52], [2.0, 6.34, 7.36], [-3.98, 12.16, 7.4], [-5.97, 10.38, 10.06], [-3.98, 12.29, 10.08], [-3.97, 8.25, 9.96], [1.99, 6.12, 10.18], [0.0, 4.28, 12.88], [1.99, 6.17, 12.96], [-5.97, 10.17, 12.96], [-3.98, 8.05, 13.04], [1.99, 6.25, 15.71], [-3.98, 8.14, 15.79], [-3.98, 12.15, 15.79], [-5.97, 10.03, 15.87], [0.0, 0.21, 18.53], [-5.97, 10.11, 18.61], [1.99, 6.1, 18.61], [-3.98, 12.0, 18.69], [-5.97, 10.2, 21.35], [-3.98, 12.08, 21.43], [-3.98, 8.08, 21.43], [1.99, 5.96, 21.51], [-0.02, 4.11, 24.16], [1.89, 5.97, 24.29], [-5.91, 10.04, 24.37], [-4.0, 15.88, 24.29], [2.0, 5.93, 27.09], [-7.84, 7.99, 26.75], [0.05, 3.82, 26.87], [-5.97, 9.84, 27.16], [0.0, 8.53, 7.17], [-1.98, 2.2, 7.52], [-1.98, 6.34, 7.36], [-0.01, 4.15, 7.4], [-1.99, 2.36, 10.06], [-0.0, 4.27, 10.08], [0.01, 0.23, 9.96], [-1.99, 6.12, 10.18], [-3.98, 4.28, 12.88], [-1.99, 6.17, 12.96], [-1.99, 2.16, 12.96], [-0.0, 0.04, 13.04], [-1.99, 6.25, 15.71], [-0.0, 0.12, 15.79], [-0.0, 4.13, 15.79], [-1.99, 2.01, 15.87], [0.0, 8.22, 18.53], [-1.99, 2.1, 18.61], [-1.99, 6.1, 18.61], [-0.0, 3.98, 18.69], [-1.99, 2.18, 21.35], [-0.0, 4.07, 21.43], [-0.0, 0.06, 21.43], [-1.99, 5.96, 21.51], [-3.98, 4.13, 24.17], [-2.01, 6.09, 24.29], [1.98, 9.94, 24.41], [-0.02, 7.8, 24.54], [-2.09, 5.88, 27.1], [-0.1, 7.68, 27.4], [0.27, 11.59, 26.75], [2.17, 9.67, 27.3], [-2.27, 6.98, 48.83], [-2.82, 5.14, 48.59], [-2.81, 5.13, 46.65], [-2.29, 7.01, 45.65], [-0.97, 5.69, 44.66], [-0.97, 5.68, 42.75], [-2.31, 7.04, 42.46], [-0.97, 5.68, 40.47], [-2.31, 7.04, 40.46], [-2.31, 7.04, 38.47], [-0.97, 5.68, 38.18], [-0.98, 5.69, 36.26], [-2.3, 7.01, 35.27], [-2.8, 5.19, 34.26], [-2.81, 5.18, 32.33], [-2.24, 7.1, 31.86], [-2.83, 5.12, 30.25], [-2.26, 6.94, 29.85], [-1.48, 3.78, 48.83], [1.95, 9.95, 48.59], [1.96, 9.94, 46.65], [-1.49, 3.81, 45.65], [-0.18, 2.49, 44.66], [-0.17, 2.47, 42.75], [-1.51, 3.84, 42.46], [-0.18, 2.47, 40.47], [-1.52, 3.83, 40.46], [-1.52, 3.83, 38.47], [-0.17, 2.47, 38.18], [-0.18, 2.48, 36.26], [-1.5, 3.81, 35.27], [1.92, 9.94, 34.31], [1.91, 9.96, 32.39], [-1.48, 3.8, 32.12], [1.93, 9.97, 30.37], [-1.48, 3.76, 29.99], [0.11, 9.39, 48.83], [-0.43, 7.54, 48.59], [-0.43, 7.53, 46.65], [0.1, 9.42, 45.65], [1.41, 8.1, 44.66], [1.42, 8.09, 42.75], [0.08, 9.45, 42.46], [1.41, 8.08, 40.47], [0.07, 9.44, 40.46], [0.07, 9.44, 38.47], [1.42, 8.08, 38.18], [1.41, 8.1, 36.26], [0.09, 9.42, 35.27], [-0.46, 7.52, 34.32], [-0.47, 7.53, 32.46], [0.06, 9.28, 32.02], [-0.29, 7.58, 29.27], [0.14, 9.43, 29.97], [-6.25, 10.99, 48.83], [-6.8, 9.15, 48.59], [-6.79, 9.14, 46.65], [-6.27, 11.02, 45.65], [-4.95, 9.7, 44.66], [-4.94, 9.69, 42.75], [-6.29, 11.05, 42.46], [-4.95, 9.69, 40.47], [-6.29, 11.05, 40.46], [-6.29, 11.05, 38.47], [-4.95, 9.68, 38.18], [-4.96, 9.7, 36.26], [-6.27, 11.02, 35.27], [-6.77, 9.13, 34.29], [-6.79, 9.13, 32.35], [-6.24, 10.98, 32.06], [-6.84, 9.09, 30.28], [-6.25, 10.95, 29.94], [3.29, 8.59, 48.83], [2.75, 6.74, 48.59], [2.75, 6.73, 46.65], [3.28, 8.62, 45.65], [-3.36, 15.31, 44.66], [-3.35, 15.3, 42.75], [3.26, 8.65, 42.46], [-3.36, 15.3, 40.47], [3.25, 8.64, 40.46], [3.25, 8.64, 38.47], [-3.36, 15.29, 38.18], [-3.37, 15.31, 36.26], [3.27, 8.62, 35.27], [2.72, 6.72, 34.29], [2.72, 6.73, 32.36], [3.28, 8.58, 32.15], [2.77, 6.76, 30.28], [3.24, 8.62, 30.06], [0.91, 6.18, 48.83], [0.36, 4.34, 48.59], [0.37, 4.33, 46.65], [0.89, 6.21, 45.65], [2.21, 4.89, 44.66], [2.22, 4.88, 42.75], [0.87, 6.24, 42.46], [2.21, 4.88, 40.47], [0.87, 6.24, 40.46], [0.87, 6.24, 38.47], [2.21, 4.87, 38.18], [2.2, 4.89, 36.26], [0.88, 6.21, 35.27], [0.38, 4.35, 34.27], [0.38, 4.34, 32.33], [0.82, 6.25, 31.97], [0.36, 4.32, 30.2], [0.95, 6.16, 29.94], [-5.46, 7.79, 48.83], [-2.03, 13.96, 48.59], [-2.02, 13.94, 46.65], [-5.47, 7.82, 45.65], [-4.15, 6.49, 44.66], [-4.15, 6.48, 42.75], [-5.49, 7.84, 42.46], [-4.15, 6.48, 40.47], [-5.5, 7.84, 40.46], [-5.49, 7.84, 38.47], [-4.15, 6.48, 38.18], [-4.16, 6.49, 36.26], [-5.48, 7.82, 35.27], [-2.02, 13.97, 34.29], [-2.04, 13.96, 32.37], [-5.35, 7.8, 32.01], [-2.04, 13.94, 30.31], [-5.51, 7.75, 29.97], [-3.86, 13.4, 48.83], [-4.41, 11.55, 48.59], [-4.4, 11.54, 46.65], [-3.88, 13.43, 45.65], [-2.56, 12.1, 44.66], [-2.56, 12.09, 42.75], [-3.9, 13.45, 42.46], [-2.56, 12.09, 40.47], [-3.9, 13.45, 40.46], [-3.9, 13.45, 38.47], [-2.56, 12.09, 38.18], [-2.57, 12.1, 36.26], [-3.89, 13.43, 35.27], [-4.39, 11.51, 34.26], [-4.39, 11.51, 32.32], [-3.88, 13.37, 32.1], [-4.37, 11.53, 30.18], [-3.87, 13.4, 29.99], [-0.68, 12.6, 48.83], [-1.23, 10.75, 48.59], [-1.22, 10.74, 46.65], [-0.7, 12.63, 45.65], [0.62, 11.3, 44.66], [0.62, 11.29, 42.75], [-0.72, 12.65, 42.46], [0.62, 11.29, 40.47], [-0.72, 12.65, 40.46], [-0.72, 12.65, 38.47], [0.62, 11.29, 38.18], [0.61, 11.3, 36.26], [-0.71, 12.62, 35.27], [-1.24, 10.71, 34.26], [-1.25, 10.73, 32.33], [-0.68, 12.59, 32.12], [-1.21, 10.77, 30.27], [-0.7, 12.61, 30.0], [-3.07, 10.19, 48.83], [-3.62, 8.35, 48.59], [-3.61, 8.33, 46.65], [-3.09, 10.22, 45.65], [-1.77, 8.9, 44.66], [-1.76, 8.89, 42.75], [-3.11, 10.25, 42.46], [-1.77, 8.89, 40.47], [-3.11, 10.25, 40.46], [-3.11, 10.24, 38.47], [-1.76, 8.88, 38.18], [-1.77, 8.9, 36.26], [-3.09, 10.22, 35.27], [-3.59, 8.32, 34.31], [-3.6, 8.32, 32.45], [-3.09, 10.06, 31.94], [-3.7, 8.15, 29.25], [-3.03, 10.19, 29.88]], "relaxed_positions_A": [[-3.97, 8.53, 7.17], [-1.98, 10.22, 7.52], [-5.95, 6.34, 7.36], [-3.98, 4.15, 7.4], [-1.99, 10.38, 10.06], [-3.98, 4.27, 10.08], [0.01, 8.25, 9.96], [-5.97, 6.12, 10.18], [-3.98, 12.29, 12.88], [-5.97, 6.17, 12.96], [-1.99, 10.17, 12.96], [0.0, 8.05, 13.04], [-5.97, 6.25, 15.71], [0.0, 8.14, 15.79], [-3.98, 4.13, 15.79], [-1.99, 10.03, 15.87], [-3.98, 8.22, 18.53], [-1.99, 10.11, 18.61], [-5.97, 6.1, 18.61], [0.0, 12.0, 18.69], [-1.99, 10.2, 21.35], [-3.98, 4.07, 21.43], [0.0, 8.08, 21.43], [-1.99, 13.97, 21.51], [-3.97, 12.17, 24.17], [-5.9, 6.02, 24.3], [-2.0, 10.02, 24.43], [-3.98, 7.89, 24.46], [-2.18, 14.22, 27.1], [-3.82, 8.14, 27.35], [-3.92, 11.9, 26.84], [-1.87, 9.94, 27.19], [0.0, 0.51, 7.17], [-5.96, 10.22, 7.52], [2.0, 6.34, 7.36], [-3.98, 12.16, 7.4], [-5.97, 10.38, 10.06], [-3.98, 12.29, 10.08], [-3.97, 8.25, 9.96], [1.99, 6.12, 10.18], [0.0, 4.28, 12.88], [1.99, 6.17, 12.96], [-5.97, 10.17, 12.96], [-3.98, 8.05, 13.04], [1.99, 6.25, 15.71], [-3.98, 8.14, 15.79], [-3.98, 12.15, 15.79], [-5.97, 10.03, 15.87], [0.0, 0.21, 18.53], [-5.97, 10.11, 18.61], [1.99, 6.1, 18.61], [-3.98, 12.0, 18.69], [-5.97, 10.2, 21.35], [-3.98, 12.08, 21.43], [-3.98, 8.08, 21.43], [1.99, 5.96, 21.51], [-0.03, 4.1, 24.17], [1.89, 5.97, 24.32], [-5.9, 10.07, 24.33], [-3.99, 15.93, 24.23], [2.0, 5.94, 27.07], [-7.79, 8.11, 26.7], [0.06, 3.89, 26.88], [-5.93, 9.91, 27.13], [0.0, 8.53, 7.17], [-1.98, 2.2, 7.52], [-1.98, 6.34, 7.36], [-0.01, 4.15, 7.4], [-1.99, 2.36, 10.06], [-0.0, 4.27, 10.08], [0.01, 0.23, 9.96], [-1.99, 6.12, 10.18], [-3.98, 4.28, 12.88], [-1.99, 6.17, 12.96], [-1.99, 2.16, 12.96], [0.0, 0.04, 13.04], [-1.99, 6.25, 15.71], [0.0, 0.12, 15.79], [0.0, 4.13, 15.79], [-1.99, 2.01, 15.87], [0.0, 8.22, 18.53], [-1.99, 2.1, 18.61], [-1.99, 6.1, 18.61], [0.0, 3.98, 18.69], [-1.99, 2.18, 21.35], [0.0, 4.07, 21.43], [0.0, 0.06, 21.43], [-1.99, 5.96, 21.51], [-3.99, 4.12, 24.16], [-2.01, 6.11, 24.27], [1.96, 9.96, 24.41], [-0.0, 7.84, 24.51], [-2.1, 5.9, 27.07], [-0.09, 7.71, 27.39], [0.3, 11.59, 26.73], [2.19, 9.7, 27.28], [-2.27, 6.99, 48.84], [-2.82, 5.14, 48.6], [-2.82, 5.13, 46.66], [-2.29, 7.02, 45.66], [-0.97, 5.69, 44.67], [-0.97, 5.68, 42.76], [-2.31, 7.04, 42.47], [-0.97, 5.68, 40.48], [-2.31, 7.04, 40.47], [-2.31, 7.04, 38.48], [-0.97, 5.68, 38.19], [-0.98, 5.69, 36.27], [-2.3, 7.02, 35.28], [-2.8, 5.19, 34.26], [-2.82, 5.19, 32.33], [-2.24, 7.11, 31.86], [-2.83, 5.14, 30.25], [-2.26, 6.94, 29.85], [-1.48, 3.78, 48.84], [1.95, 9.95, 48.6], [1.96, 9.94, 46.66], [-1.5, 3.81, 45.66], [-0.18, 2.49, 44.67], [-0.17, 2.48, 42.76], [-1.52, 3.84, 42.47], [-0.18, 2.47, 40.48], [-1.52, 3.84, 40.47], [-1.52, 3.83, 38.48], [-0.18, 2.47, 38.19], [-0.19, 2.49, 36.27], [-1.5, 3.81, 35.28], [1.92, 9.94, 34.31], [1.91, 9.96, 32.39], [-1.48, 3.81, 32.1], [1.92, 9.98, 30.36], [-1.49, 3.77, 30.0], [0.11, 9.39, 48.84], [-0.44, 7.55, 48.6], [-0.43, 7.53, 46.66], [0.1, 9.42, 45.66], [1.41, 8.1, 44.67], [1.42, 8.09, 42.76], [0.07, 9.45, 42.47], [1.41, 8.08, 40.48], [0.07, 9.45, 40.47], [0.07, 9.44, 38.48], [1.42, 8.08, 38.19], [1.41, 8.1, 36.27], [0.09, 9.42, 35.28], [-0.46, 7.52, 34.32], [-0.47, 7.54, 32.47], [0.05, 9.29, 32.01], [-0.29, 7.6, 29.26], [0.13, 9.44, 29.98], [-6.25, 10.99, 48.84], [-6.8, 9.15, 48.6], [-6.79, 9.14, 46.66], [-6.27, 11.02, 45.66], [-4.95, 9.7, 44.67], [-4.94, 9.69, 42.76], [-6.29, 11.05, 42.47], [-4.95, 9.69, 40.48], [-6.29, 11.05, 40.47], [-6.29, 11.05, 38.48], [-4.95, 9.68, 38.19], [-4.96, 9.7, 36.27], [-6.28, 11.02, 35.28], [-6.77, 9.12, 34.28], [-6.79, 9.14, 32.35], [-6.24, 10.99, 32.05], [-6.85, 9.1, 30.26], [-6.25, 10.96, 29.95], [3.29, 8.59, 48.84], [2.75, 6.74, 48.6], [2.75, 6.73, 46.66], [3.28, 8.62, 45.66], [-3.36, 15.31, 44.67], [-3.35, 15.3, 42.76], [3.26, 8.65, 42.47], [-3.36, 15.3, 40.48], [3.25, 8.64, 40.47], [3.25, 8.64, 38.48], [-3.36, 15.29, 38.19], [-3.37, 15.31, 36.27], [3.27, 8.62, 35.28], [2.71, 6.71, 34.29], [2.71, 6.73, 32.36], [3.27, 8.59, 32.13], [2.75, 6.76, 30.28], [3.23, 8.62, 30.07], [0.91, 6.18, 48.84], [0.36, 4.34, 48.6], [0.37, 4.33, 46.66], [0.89, 6.21, 45.66], [2.21, 4.89, 44.67], [2.21, 4.88, 42.76], [0.87, 6.24, 42.47], [2.21, 4.88, 40.48], [0.87, 6.24, 40.47], [0.87, 6.24, 38.48], [2.21, 4.87, 38.19], [2.2, 4.89, 36.27], [0.88, 6.21, 35.28], [0.38, 4.35, 34.27], [0.37, 4.35, 32.33], [0.81, 6.25, 31.97], [0.35, 4.33, 30.18], [0.94, 6.17, 29.95], [-5.46, 7.79, 48.84], [-2.03, 13.96, 48.6], [-2.02, 13.95, 46.66], [-5.47, 7.82, 45.66], [-4.16, 6.5, 44.67], [-4.15, 6.48, 42.76], [-5.49, 7.85, 42.47], [-4.15, 6.48, 40.48], [-5.5, 7.84, 40.47], [-5.5, 7.84, 38.48], [-4.15, 6.48, 38.19], [-4.16, 6.49, 36.27], [-5.48, 7.82, 35.28], [-2.02, 13.97, 34.29], [-2.04, 13.98, 32.37], [-5.35, 7.81, 32.0], [-2.04, 13.95, 30.3], [-5.51, 7.75, 29.97], [-3.87, 13.4, 48.84], [-4.41, 11.55, 48.6], [-4.41, 11.54, 46.66], [-3.88, 13.43, 45.66], [-2.56, 12.11, 44.67], [-2.56, 12.09, 42.76], [-3.9, 13.46, 42.47], [-2.56, 12.09, 40.48], [-3.91, 13.45, 40.47], [-3.91, 13.45, 38.48], [-2.56, 12.09, 38.19], [-2.57, 12.1, 36.27], [-3.89, 13.43, 35.28], [-4.39, 11.5, 34.26], [-4.4, 11.52, 32.32], [-3.88, 13.38, 32.09], [-4.38, 11.54, 30.17], [-3.87, 13.41, 30.0], [-0.68, 12.6, 48.84], [-1.23, 10.75, 48.6], [-1.22, 10.74, 46.66], [-0.7, 12.63, 45.66], [0.62, 11.3, 44.67], [0.62, 11.29, 42.76], [-0.72, 12.65, 42.47], [0.62, 11.29, 40.48], [-0.72, 12.65, 40.47], [-0.72, 12.65, 38.48], [0.62, 11.29, 38.19], [0.61, 11.3, 36.27], [-0.71, 12.63, 35.28], [-1.25, 10.71, 34.26], [-1.26, 10.74, 32.33], [-0.68, 12.6, 32.1], [-1.21, 10.78, 30.27], [-0.7, 12.62, 30.02], [-3.07, 10.19, 48.84], [-3.62, 8.35, 48.6], [-3.61, 8.34, 46.66], [-3.09, 10.22, 45.66], [-1.77, 8.9, 44.67], [-1.76, 8.89, 42.76], [-3.11, 10.25, 42.47], [-1.77, 8.89, 40.48], [-3.11, 10.25, 40.47], [-3.11, 10.25, 38.48], [-1.77, 8.88, 38.19], [-1.78, 8.9, 36.27], [-3.09, 10.22, 35.28], [-3.59, 8.32, 34.31], [-3.6, 8.33, 32.46], [-3.1, 10.07, 31.94], [-3.7, 8.15, 29.23], [-3.04, 10.2, 29.89]], "largest_force_eV_per_A": 0.028}, "run_times": ["structure search with the learned potential PET-MAD and D3 (276 atoms): 943 s on 16 vCPUs (AMD EPYC).", "r²SCAN+rVV10 potentials and edges of a bulk crystal in our DFT code, 2 runs (4 to 18 atoms): 5 to 10 s each on 16 vCPUs (AMD EPYC).", "HSE06 band edges of a bulk crystal in our DFT code, 2 runs (4 to 18 atoms): 5 to 8 s each on 16 vCPUs (AMD EPYC).", "r²SCAN+rVV10 relaxation of a slab in our DFT code, 5 runs (96 to 276 atoms): 152 to 792 s each on 16 vCPUs (AMD EPYC, Intel Xeon).", "r²SCAN+rVV10 single point of a slab in our DFT code, 5 runs (96 to 276 atoms): 50 to 473 s each on 16 vCPUs (AMD EPYC, Intel Xeon)."]}